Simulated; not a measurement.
{"material": "One layer of MoS₂ on one polar layer of α-In₂Se₃-type Al₂Se₃, in both of its polarities", "series": ["One layer of a semiconductor on one of α-In₂Se₃-type Al₂Se₃: the semiconductor, and with it the polar layer's strain changes", "One layer of MoS₂ on one polar layer: the polar layer, and with it that layer's strain changes"], "method": "Plane-wave PAW DFT in VASP, with static nuclei and a dipole correction, for a free-standing stack. It's relaxed in r²SCAN+rVV10 at 380 eV and 6×6 k-points, and again in each of rev-vdW-DF2 and optB86b-vdW, on that method's own lattice. The cell has 2×2 of the semiconductor, on its own lattice, over √3×√3 of the polar layer, which is strained to fit it. Their lattices are 30° apart. HSE06-D3(BJ) gives single points on the r²SCAN+rVV10 structures, at 350 eV and 3×3 k-points. Levels are generalised Kohn–Sham ones, on the mesh and the lines of symmetry, or for HSE06 on its mesh and at the main method's edges and valleys. Spin–orbit coupling is left out unless it's named, and starts with spin were tried in r²SCAN+rVV10. Each layer's type of structure is assumed, and it may never have been made in that form. In each polarity, every registry in which the layers share a threefold axis was roughly relaxed in rev-vdW-DF2, with the semiconductor as it is and turned by 60°, and all methods take the lowest. No lower symmetry was tried. Where the gap is small in rev-vdW-DF2 with spin–orbit coupling, the levels, the step and any moved electrons are from a single point with a smearing of 0.01 eV, in place of 0.05. The FFT grids are set by hand, so that compared runs share them, and VASP warns wherever one is under its accurate size.", "definitions": "The binding energy is against the layers alone on the same lattice, per area of one interface, and a spacing is between the facing planes of atoms. The potential's step is the electrostatic potential in the vacuum above less that below, and so is positive where the dipole points up. An electron's vacuum level is that much higher below than above. The polarisation is the dipole per area, which is ε₀ times the step. The moved electrons are those that cross the middle of a gap as the layers are put together. A layer's edge is its highest filled or lowest empty state that lies mostly on its atoms, and is null if under 70% of that state does, if it may be a nearly free state, if the filled and empty bands cross, or if none was among the calculated bands.", "known_errors": ["These junctions weren't checked against measurements. The polar layer's strain moves its band edges, and a real junction would have a moiré in its place.", "These methods' gaps, HSE06's included, are usually under a free layer's quasiparticle gap, so they can close the gap, and move charge across it, where a real junction wouldn't."], "layers_from_the_bottom": [{"layer": "α-In₂Se₃-type Al₂Se₃", "structure": "of α-In₂Se₃'s type", "r²SCAN+rVV10": {"own_lattice_constant_A": 3.748, "strain_percent": -2.3, "size_of_its_own_step_V": 2.014}}, {"layer": "MoS₂", "structure": "trigonal prismatic (H)", "r²SCAN+rVV10": {"own_lattice_constant_A": 3.171, "strain_percent": 0.0, "size_of_its_own_step_V": 0.0}}], "polarities": {"its dipole towards the semiconductor, which lies on its fourfold side": {"rev-vdW-DF2's_rough_energy_in_each_registry_meV_per_A2": [0.0, 0.02, 0.03], "binding_energy_meV_per_A2": {"r²SCAN+rVV10": 15.22}, "spacing_A": {"r²SCAN+rVV10": 3.48, "rev-vdW-DF2": 3.4, "optB86b-vdW": 3.41}, "potential's_step_V": {"r²SCAN+rVV10": 1.887, "rev-vdW-DF2": 1.657, "optB86b-vdW": 1.679, "HSE06-D3(BJ)": 1.95}, "electrons_moved_up_to_the_semiconductor_1e12_per_cm2": {"r²SCAN+rVV10": [3.22]}, "gap_eV": {"r²SCAN+rVV10": 0.36, "HSE06": 0.727}, "valence_and_conduction_edges_against_the_vacuum_above_eV": {"r²SCAN+rVV10": [-4.743, -4.383], "HSE06": [-4.938, -4.211]}, "their_places_in_the_common_cell's_folded_zone": {"r²SCAN+rVV10": ["0.29 of the way from Γ to K, with 100% and 0% on the layers from the bottom", "K, with 0% and 100% on the layers from the bottom"], "rev-vdW-DF2 with spin–orbit coupling": ["Γ, with 100% and 0% on the layers from the bottom", "K, with 0% and 100% on the layers from the bottom"], "HSE06": ["0.29 of the way from Γ to K, with 100% and 0% on the layers from the bottom", "K, with 0% and 100% on the layers from the bottom"]}, "alignment": {"r²SCAN+rVV10": "staggered, with the valence edge on the polar layer and the conduction edge on the semiconductor", "rev-vdW-DF2": "staggered, with the valence edge on the polar layer and the conduction edge on the semiconductor", "rev-vdW-DF2 with spin–orbit coupling": "staggered, with the valence edge on the polar layer and the conduction edge on the semiconductor", "optB86b-vdW": "staggered, with the valence edge on the polar layer and the conduction edge on the semiconductor", "HSE06": "staggered, with the valence edge on the polar layer and the conduction edge on the semiconductor"}, "semiconductor's_valence_and_conduction_edges_over_the_polar_layer's_eV": {"r²SCAN+rVV10": [null, null], "rev-vdW-DF2": [null, -1.403], "rev-vdW-DF2 with spin–orbit coupling": [null, -1.384], "optB86b-vdW": [null, -1.41], "HSE06": [null, null]}, "semiconductor's_edges_against_the_vacuum_below_the_polar_layer_eV": {"r²SCAN+rVV10": [null, -6.27], "rev-vdW-DF2": [null, -6.066], "rev-vdW-DF2 with spin–orbit coupling": [null, -6.065], "optB86b-vdW": [null, -6.032], "HSE06": [null, -6.161]}}, "its dipole away from the semiconductor, which lies on its sixfold side": {"rev-vdW-DF2's_rough_energy_in_each_registry_meV_per_A2": [0.0, 0.02, 0.03], "binding_energy_meV_per_A2": {"r²SCAN+rVV10": 15.55}, "spacing_A": {"r²SCAN+rVV10": 3.48, "rev-vdW-DF2": 3.38, "optB86b-vdW": 3.39}, "potential's_step_V": {"r²SCAN+rVV10": -2.084, "rev-vdW-DF2": -1.896, "optB86b-vdW": -1.899, "HSE06-D3(BJ)": -2.063}, "electrons_moved_up_to_the_semiconductor_1e12_per_cm2": {"r²SCAN+rVV10": [2.15]}, "gap_eV": {"r²SCAN+rVV10": 1.234, "rev-vdW-DF2": 1.146, "rev-vdW-DF2 with spin–orbit coupling": 1.08, "optB86b-vdW": 1.155, "HSE06": 1.631}, "valence_and_conduction_edges_against_the_vacuum_above_eV": {"r²SCAN+rVV10": [-6.117, -4.883], "rev-vdW-DF2": [-6.163, -5.017], "rev-vdW-DF2 with spin–orbit coupling": [-6.094, -5.014], "optB86b-vdW": [-6.119, -4.964], "HSE06": [-6.37, -4.739]}, "their_places_in_the_common_cell's_folded_zone": {"r²SCAN+rVV10": ["Γ, with 4% and 96% on the layers from the bottom", "M, with 98% and 2% on the layers from the bottom"], "rev-vdW-DF2 with spin–orbit coupling": ["K, with 0% and 100% on the layers from the bottom", "M, with 97% and 3% on the layers from the bottom"], "HSE06": ["Γ, with 4% and 96% on the layers from the bottom", "M, with 99% and 1% on the layers from the bottom"]}, "alignment": {"r²SCAN+rVV10": "staggered, with the valence edge on the semiconductor and the conduction edge on the polar layer", "rev-vdW-DF2": "staggered, with the valence edge on the semiconductor and the conduction edge on the polar layer", "rev-vdW-DF2 with spin–orbit coupling": "staggered, with the valence edge on the semiconductor and the conduction edge on the polar layer", "optB86b-vdW": "staggered, with the valence edge on the semiconductor and the conduction edge on the polar layer", "HSE06": "staggered, with the valence edge on the semiconductor and the conduction edge on the polar layer"}, "semiconductor's_valence_and_conduction_edges_over_the_polar_layer's_eV": {"r²SCAN+rVV10": [0.595, 0.501], "rev-vdW-DF2": [0.283, 0.608], "rev-vdW-DF2 with spin–orbit coupling": [0.244, 0.6], "optB86b-vdW": [0.277, 0.611], "HSE06": [0.574, 0.529]}, "semiconductor's_edges_against_the_vacuum_below_the_polar_layer_eV": {"r²SCAN+rVV10": [-4.033, -2.299], "rev-vdW-DF2": [-4.267, -2.513], "rev-vdW-DF2 with spin–orbit coupling": [-4.203, -2.522], "optB86b-vdW": [-4.22, -2.454], "HSE06": [-4.307, -2.147]}}}, "changes_as_the_dipole_turns_towards_the_semiconductor": {"energy_meV_per_A2": {"r²SCAN+rVV10": 0.32, "rev-vdW-DF2": 0.33, "optB86b-vdW": 0.27, "HSE06-D3(BJ)": 0.53}, "methods_agree_on_the_lower_polarity": "yes", "potential's_step_V": {"r²SCAN+rVV10": 3.97, "rev-vdW-DF2": 3.554, "optB86b-vdW": 3.578, "HSE06-D3(BJ)": 4.013}, "mean_electrostatic_potential_at_the_semiconductor's_atoms_over_the_polar_layer's_V": {"r²SCAN+rVV10": 1.966, "rev-vdW-DF2": 1.752, "rev-vdW-DF2 with spin–orbit coupling": 1.747, "optB86b-vdW": 1.766, "HSE06": 1.995}, "semiconductor's_conduction_edge_over_the_polar_layer's_eV": {"rev-vdW-DF2": -2.01, "rev-vdW-DF2 with spin–orbit coupling": -1.984, "optB86b-vdW": -2.021, "methods_agree_on_the_sign": "yes"}}, "r²SCAN+rVV10_structure_with_the_dipole_towards_the_semiconductor": {"cell_A": [[5.4927, -3.1712, 0.0], [5.4927, 3.1712, 0.0], [0.0, 0.0, 27.0]], "fractional_positions": {"Se": "0.6668 0.9999 0.2611; 0.0000 0.0000 0.3664; 0.6655 0.0011 0.4941; 0.9999 0.3333 0.2611; 0.3333 0.3333 0.3660; 0.0011 0.3334 0.4941; 0.3333 0.6668 0.2611; 0.6667 0.6667 0.3663; 0.3334 0.6655 0.4941", "Al": "0.3333 0.0000 0.3069; 0.0000 0.0000 0.4515; 0.6667 0.3333 0.3069; 0.3333 0.3333 0.4510; 0.0000 0.6667 0.3069; 0.6667 0.6667 0.4514", "S": "0.8345 0.8321 0.6234; 0.8338 0.8328 0.7388; 0.8321 0.3334 0.6234; 0.8328 0.3334 0.7388; 0.3334 0.8345 0.6234; 0.3334 0.8338 0.7388; 0.3333 0.3333 0.6232; 0.3333 0.3333 0.7388", "Mo": "0.0000 0.0000 0.6811; 0.0001 0.4994 0.6811; 0.5005 0.0001 0.6811; 0.4994 0.5005 0.6811"}}, "run_times": ["r²SCAN+rVV10 relaxation in VASP, 5 runs (3 to 5 atoms): 91 to 246 s each on 8 vCPUs (AMD EPYC, Intel Xeon).", "rev-vdW-DF2 relaxation in VASP, 3 runs (3 to 5 atoms): 71 to 190 s each on 8 vCPUs (AMD EPYC, Intel Xeon).", "rev-vdW-DF2 relaxation in VASP, 8 runs (27 atoms): 241 to 430 s each on 32 vCPUs (AMD EPYC, Intel Xeon).", "r²SCAN+rVV10 relaxation in VASP, 2 runs (27 atoms): 258 to 391 s each on 32 vCPUs (AMD EPYC).", "r²SCAN+rVV10 single point and bands in VASP, 2 runs (27 atoms): 349 to 459 s each on 32 vCPUs (AMD EPYC, Intel Xeon).", "r²SCAN+rVV10 single points in VASP (12 atoms): 1,020 s on 16 vCPUs (AMD EPYC).", "rev-vdW-DF2 single point and bands in VASP, 2 runs (27 atoms): 282 to 381 s each on 32 vCPUs (AMD EPYC).", "rev-vdW-DF2 single point and bands with spin–orbit coupling in VASP, 3 runs (27 atoms): 1,262 to 1,525 s each on 32 vCPUs (AMD EPYC).", "rev-vdW-DF2 single points in VASP (12 atoms): 338 s on 8 vCPUs (AMD EPYC).", "optB86b-vdW relaxation in VASP, 3 runs (3 to 5 atoms): 59 to 179 s each on 8 vCPUs (AMD EPYC).", "optB86b-vdW relaxation in VASP, 2 runs (27 atoms): 342 to 355 s each on 32 vCPUs (AMD EPYC, Intel Xeon).", "optB86b-vdW single point and bands in VASP, 2 runs (27 atoms): 392 to 502 s each on 32 vCPUs (AMD EPYC, Intel Xeon).", "optB86b-vdW single points in VASP (12 atoms): 215 s on 8 vCPUs (AMD EPYC).", "r²SCAN+rVV10 single points with spin in VASP, 2 runs (27 atoms): 987 to 1,220 s each on 32 vCPUs (AMD EPYC).", "r²SCAN+rVV10 single points of the layers, together and alone, in VASP, 2 runs (27 atoms): 556 to 787 s each on 32 vCPUs (AMD EPYC, Intel Xeon).", "HSE06-D3(BJ) single point in VASP, 2 runs (27 atoms): 1,034 to 1,091 s each on 32 vCPUs (AMD EPYC)."]}